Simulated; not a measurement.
{"material": "F-43m BN(100) on Pca2₁ CoAsS(010)", "family": "junctions of semiconductors and insulators", "design": {"substrate": "CoAsS", "film": "BN F-43m", "fit": 1}, "method": "One abrupt interface between two stoichiometric slabs in vacuum, at 0 K, with the film strained to the substrate. Indices are on the axes of each space group's standard setting. Each crystal was relaxed beforehand in r²SCAN+rVV10 in VASP. The learned potential PET-MAD ranked its faces and endings, and with D3 chose the arrangement, and but for magnetic metals and some other magnets set the film's thinning and inner displacements and each slab's far face, which DFT holds as they are. r²SCAN+rVV10 in our DFT code (PAW, 480 eV, dipole correction) relaxed up to 6 Å on each side of the interface, and the same atoms of each slab alone, for up to three pairs of endings. The values are those of the pair with the highest work of separation less the cost of its two cuts, which is the potential's less what the bare slabs gain in DFT. Band edges are those of the unstrained bulk crystals in HSE06, plus any spin–orbit shift from r²SCAN in VASP, lined up by the atoms' potentials in each slab's middle, and followed to the interface along any field there.", "check_against_measurements": {"summary": "The valence offsets were compared with published measurements on 103 pairs, whatever face was measured, and the conduction offsets on 40, many of them derived from measured gaps. They were 0.91 and 0.93 eV off (root mean square). Half of the valence offsets were within 0.38 eV, but 19 missed by over 1 eV, and the worst by 3.9 eV. Sorted afterwards, those with a face that is said to be made neutral by a partly filled plane, or with a warning of a field, did no better than predicting no change, and those with a gap of over 6 eV were about 1.2 eV off. The work and the dipole are unchecked. About a fifth of the library was added after this comparison: most of its magnets, ordered alloys and semimetals, every crystal of over 24 atoms, and those with Pr, Nd or a noble gas.", "properties": {"valence offset": {"bar": "missed, with a mean error in a change of 0.92 eV, against a bar of 0.35 and 1.76 for predicting no change", "least_change_taken_as_resolved": "0.95 eV"}, "conduction offset": {"bar": "missed, with a mean error in a change of 0.70 eV, against a bar of 0.35 and 1.42 for predicting no change", "least_change_taken_as_resolved": "0.95 eV"}}}, "known_limit": "Our DFT code often warns that a k-mesh, which is shifted off Γ, lacks the crystal's symmetry. For 107 bulk crystals with that warning, the HSE06 gaps were within 0.1 eV of VASP's. Its effect on the slabs is untested.", "warnings": ["Nothing tests how far the two crystals would react in time, or whether this interface could be grown. Other faces, endings or oxygen contents can give very different values."], "caution": "Some of these results are doubtful; see the notes after them.", "substrate": {"formula": "CoAsS", "space_group": "Pca2_1", "lattice_lengths_A": [5.544, 5.55, 5.539], "face": "(010)", "cells_in_the_ending": 1, "outer_planes_before_relaxing": "S₂, Co₂ at 0.6 Å, As₂ at 1.3 Å, As₂ at 2.8 Å", "on_the_relaxed_bare_face": "each element's outermost atom lies at a depth of 0.0 Å for S, 0.7 Å for Co and 1.2 Å for As", "hse06_gap_eV": 1.78, "r2scan_rvv10_gap_without_spin_orbit_coupling_eV": 1.12, "spin_orbit_coupling_included": true, "bare_ionisation_energy_eV": 6.12, "bare_electron_affinity_eV": 4.33}, "film": {"formula": "BN", "space_group": "F-43m", "lattice_lengths_A": [3.611, 3.611, 3.611], "face": "(100)", "cells_in_the_ending": 2, "outer_planes_before_relaxing": "B, N₂ at 0.9 Å, B₂ at 1.8 Å, N₂ at 2.7 Å", "on_the_relaxed_bare_face": "each element's outermost atom lies at a depth of 0.0 Å for B and 0.4 Å for N", "note": "The lattice lengths are the unstrained crystal's, and the bare levels the strained film's.", "hse06_gap_eV": 5.79, "r2scan_rvv10_gap_without_spin_orbit_coupling_eV": 4.96, "spin_orbit_coupling_included": false, "bare_ionisation_energy_eV": 5.89, "bare_electron_affinity_eV": 0.1}, "fit": "10 cells of BN(100) on 2 of CoAsS(010), with [02-1] along [101], in 61.4 Å² and 256 atoms; the film is strained by −2.9% and −3.0% in the plane and +1.4% along its normal", "values": {"valence_offset_eV": -0.34, "conduction_offset_eV": 3.66, "work_of_separation_J_per_m2": 1.31, "shortest_distance_across_A": 1.87, "interface_dipole_eV": -0.57, "alignment": "straddling (type I), with the lower conduction edge in CoAsS and the higher valence edge in CoAsS"}, "standard_errors": {"work_of_separation_J_per_m2": 0.15, "valence_offset_eV": 0.91, "conduction_offset_eV": 0.91, "interface_dipole_eV": 1.27, "shortest_distance_across_A": 0.1}, "definitions": {"valence_offset_eV": "The film's valence edge less the substrate's.", "conduction_offset_eV": "The film's conduction edge less the substrate's.", "work_of_separation_J_per_m2": "The energy to part the interface into two relaxed slabs, with the film still strained.", "shortest_distance_across_A": "The shortest distance between an atom of the substrate and one of the film.", "interface_dipole_eV": "How far joining raises the film's levels against the substrate's, from where a common vacuum level puts them.", "standard_errors": "Rough allowances for tied endings, a field in a slab, charge in r²SCAN's bands or a semimetal's gap on the k-mesh. They aren't statistical, and leave out the method's own error."}, "search": ["the learned potential PET-MAD, with D3's dispersion, relaxed 32 placings of 2 pairs of endings, and has a work of separation of 1.70 J/m² for this one", "CoAsS ends, before relaxing and in one cell of its face, in S₂, Co₂ at 0.6 Å, As₂ at 1.3 Å, As₂ at 2.8 Å", "BN(100) is made neutral by a partly filled outer plane, and ends, before relaxing and in 2 cells of its face, in B, N₂ at 0.9 Å, B₂ at 1.8 Å, N₂ at 2.7 Å"], "other_endings": ["in the same DFT with BN ending in N, B₂ at 0.9 Å, N₂ at 1.8 Å, B₂ at 2.7 Å, which ranks 0.01 J/m² behind: valence offset −2.17 eV, conduction offset +1.84 eV, dipole +1.98 eV and work of separation 1.00 J/m², with a bare ionisation energy of 10.26 eV for BN and N–S nearest across (its joined cell's furthest atom, of S, moved 0.77 Å; less sure, for next to no gap in the joined cell and states deep in a bare slab's gap)", "another pair of endings ties with the first, in this ranking or in the potential's alone, so its values could have come first"], "bonding": "shortest distance across 1.87 Å (B–S, the film's atom first); contacts within 1.17 times their covalent radii and 0.7 Å of both atoms' shortest: B–S 6.5 per nm² at 1.87–2.14 Å, B–Co 3.3 per nm² at 2.04–2.08 Å", "structure": {"cell_A": [[5.539, 5.544, 0.0], [-5.539, 5.544, 0.0], [0.0, 0.0, 50.4]], "symbols": "S S Co Co As As As As Co Co S S S S Co Co As As As As Co Co S S S S Co Co As As As As Co Co S S S S Co Co As As As As Co Co S S S S Co Co As As As As Co Co S S S S Co Co As As As As Co Co S S S S Co Co As As As As Co Co S S S S Co Co As As As As Co Co S S B N N B B N N B B N N B B N N B B N N B B N N B B N N B B N N B B N N B B N N B B N N B B N N B B N N B B N N B B N N B B N N B B N N B B N N B B N N B B N N B B N N B B N N B B N N B B N N B B N N B B N N B B N N B B N N B B N N B B N N B B N N B B N N B B N N B B N N B B N N B B N N B B N N B B N N B B N N B B N N B", "substrate_atoms": 96, "positions_from_the_learned_potential_A": [[3.51, 4.84, 7.13], [0.74, 3.47, 7.13], [-0.03, 5.44, 7.81], [2.74, 2.87, 7.81], [-3.44, 6.22, 8.32], [-0.67, 7.64, 8.32], [-0.67, 10.41, 9.88], [2.1, 3.44, 9.88], [-2.77, 5.59, 10.58], [-0.01, 2.73, 10.58], [-4.86, 6.21, 11.17], [-2.09, 7.65, 11.17], [3.44, 4.89, 12.62], [0.67, 3.43, 12.62], [0.0, 5.52, 13.23], [2.77, 2.8, 13.23], [-3.42, 6.21, 13.95], [-0.65, 7.65, 13.95], [-0.65, 10.42, 15.4], [2.12, 3.44, 15.4], [-2.77, 5.57, 16.11], [0.0, 2.74, 16.11], [-4.87, 6.2, 16.73], [-2.1, 7.66, 16.73], [3.44, 4.89, 18.17], [0.67, 3.43, 18.17], [0.0, 5.52, 18.78], [2.77, 2.8, 18.78], [-3.42, 6.21, 19.5], [-0.65, 7.65, 19.5], [-0.65, 10.42, 20.95], [2.12, 3.44, 20.95], [-2.77, 5.57, 21.66], [0.0, 2.74, 21.66], [-4.87, 6.2, 22.28], [-2.1, 7.66, 22.28], [3.45, 4.88, 23.71], [0.68, 3.44, 23.7], [-0.02, 5.51, 24.33], [2.77, 2.81, 24.31], [-3.42, 6.2, 25.05], [-0.66, 7.66, 25.05], [-0.64, 10.42, 26.58], [2.09, 3.47, 26.48], [-2.75, 5.57, 27.28], [0.01, 2.7, 27.05], [0.73, 0.73, 27.72], [-2.1, 7.62, 27.77], [-2.03, 4.84, 7.13], [0.74, 9.02, 7.13], [-0.03, 10.98, 7.81], [-2.8, 2.87, 7.81], [2.1, 6.22, 8.32], [-0.67, 2.1, 8.32], [-0.67, 4.87, 9.88], [-3.44, 3.44, 9.88], [2.76, 5.59, 10.58], [-0.01, 8.27, 10.58], [0.68, 6.21, 11.17], [-2.09, 2.11, 11.17], [-2.1, 4.89, 12.62], [0.67, 8.97, 12.62], [0.0, 11.06, 13.23], [-2.77, 2.8, 13.23], [2.12, 6.21, 13.95], [-0.65, 2.11, 13.95], [-0.65, 4.88, 15.4], [-3.42, 3.44, 15.4], [2.77, 5.57, 16.11], [0.0, 8.29, 16.11], [0.67, 6.2, 16.73], [-2.1, 2.12, 16.73], [-2.1, 4.89, 18.17], [0.67, 8.97, 18.17], [0.0, 11.06, 18.78], [-2.77, 2.8, 18.78], [2.12, 6.21, 19.5], [-0.65, 2.11, 19.5], [-0.65, 4.88, 20.95], [-3.42, 3.44, 20.95], [2.77, 5.57, 21.66], [0.0, 8.29, 21.66], [0.67, 6.2, 22.28], [-2.1, 2.12, 22.28], [-2.1, 4.89, 23.74], [0.67, 8.97, 23.75], [0.01, 11.04, 24.31], [-2.78, 2.82, 24.35], [2.11, 6.22, 24.97], [-0.65, 2.1, 24.97], [-0.7, 4.84, 26.59], [-3.46, 3.5, 26.72], [2.76, 5.6, 27.05], [-0.01, 8.35, 27.3], [0.76, 6.31, 27.64], [-1.94, 1.96, 27.68], [3.48, 4.8, 43.27], [0.16, 6.46, 42.86], [2.36, 5.36, 42.87], [0.71, 7.58, 41.94], [2.92, 6.47, 41.94], [1.81, 7.01, 41.03], [0.71, 4.81, 41.02], [3.48, 4.8, 40.11], [1.26, 5.91, 40.11], [0.15, 6.47, 39.2], [2.37, 5.36, 39.2], [0.71, 7.58, 38.29], [2.92, 6.47, 38.29], [1.81, 7.02, 37.37], [0.71, 4.8, 37.37], [3.48, 4.8, 36.46], [1.26, 5.91, 36.46], [0.15, 6.47, 35.54], [2.37, 5.36, 35.54], [1.81, 4.25, 34.63], [2.92, 6.47, 34.63], [1.81, 7.02, 33.71], [0.71, 4.8, 33.71], [3.48, 4.81, 32.8], [1.27, 5.91, 32.8], [0.14, 6.46, 31.92], [2.38, 5.35, 31.91], [1.82, 4.24, 30.96], [2.92, 6.47, 30.96], [1.8, 7.0, 30.12], [0.73, 4.83, 30.11], [1.17, 5.96, 29.39], [2.37, 8.13, 43.27], [-0.94, 9.79, 42.86], [1.25, 8.69, 42.87], [5.14, 5.36, 41.94], [-3.72, 4.25, 41.94], [0.7, 10.34, 41.03], [-0.4, 8.14, 41.02], [2.37, 8.13, 40.11], [0.15, 9.24, 40.11], [-0.95, 9.79, 39.2], [1.26, 8.68, 39.2], [5.14, 5.36, 38.29], [-3.72, 4.25, 38.29], [0.71, 10.35, 37.37], [-0.4, 8.13, 37.37], [2.37, 8.13, 36.46], [0.15, 9.24, 36.46], [-0.95, 9.79, 35.54], [1.26, 8.68, 35.54], [0.71, 7.58, 34.63], [-3.72, 4.25, 34.63], [0.71, 10.35, 33.71], [-0.4, 8.13, 33.71], [2.38, 8.13, 32.8], [0.16, 9.24, 32.79], [-0.96, 9.8, 31.9], [1.28, 8.68, 31.9], [0.71, 7.56, 30.99], [-3.74, 4.24, 30.91], [0.64, 10.21, 30.03], [-0.39, 8.13, 30.16], [0.16, 9.09, 29.23], [0.15, 3.69, 43.27], [-3.16, 5.35, 42.86], [-0.97, 4.25, 42.87], [-2.62, 6.47, 41.94], [-0.4, 5.36, 41.94], [-1.51, 5.9, 41.03], [-2.61, 3.7, 41.02], [0.15, 3.7, 40.11], [-2.06, 4.8, 40.11], [-3.17, 5.36, 39.2], [-0.95, 4.25, 39.2], [-2.62, 6.47, 38.29], [-0.4, 5.36, 38.29], [-1.51, 5.91, 37.37], [-2.62, 3.7, 37.37], [0.15, 3.7, 36.46], [-2.06, 4.8, 36.46], [-3.17, 5.36, 35.54], [-0.95, 4.25, 35.54], [-1.51, 3.14, 34.63], [-0.4, 5.36, 34.63], [-1.51, 5.91, 33.71], [-2.62, 3.7, 33.71], [0.15, 3.69, 32.8], [-2.07, 4.8, 32.79], [-3.19, 5.36, 31.89], [-0.95, 4.25, 31.9], [-1.5, 3.18, 30.92], [-0.4, 5.35, 30.96], [-1.53, 5.88, 30.1], [-2.57, 3.81, 30.05], [-2.22, 4.95, 29.2], [-0.95, 7.02, 43.27], [1.27, 3.13, 42.86], [-2.08, 7.58, 42.87], [1.81, 4.25, 41.94], [-1.51, 8.68, 41.94], [2.92, 3.69, 41.03], [-3.72, 7.03, 41.02], [-0.95, 7.02, 40.11], [2.37, 2.59, 40.11], [1.26, 3.14, 39.2], [-2.06, 7.58, 39.2], [1.81, 4.25, 38.29], [-1.51, 8.68, 38.29], [2.92, 3.7, 37.37], [-3.72, 7.02, 37.37], [-0.95, 7.02, 36.46], [2.37, 2.59, 36.46], [1.26, 3.14, 35.54], [-2.06, 7.58, 35.54], [-2.62, 6.47, 34.63], [-1.51, 8.68, 34.63], [2.92, 3.7, 33.71], [-3.72, 7.02, 33.71], [-0.95, 7.02, 32.81], [2.36, 2.59, 32.8], [1.25, 3.14, 31.9], [-2.06, 7.57, 31.92], [-2.62, 6.47, 30.98], [-1.51, 8.69, 30.99], [2.92, 3.68, 30.1], [-3.69, 7.07, 30.1], [-2.96, 8.06, 29.4], [-4.28, 5.91, 43.27], [3.49, 7.57, 42.86], [0.14, 0.93, 42.87], [-1.51, 3.14, 41.94], [0.71, 2.03, 41.94], [-0.4, 2.58, 41.03], [4.03, 5.92, 41.02], [-4.28, 5.91, 40.11], [-0.95, 1.48, 40.11], [3.48, 7.58, 39.2], [0.15, 0.92, 39.2], [-1.51, 3.14, 38.29], [0.71, 2.03, 38.29], [-0.4, 2.59, 37.37], [4.03, 5.91, 37.37], [-4.28, 5.91, 36.46], [-0.95, 1.48, 36.46], [3.48, 7.58, 35.54], [0.15, 0.92, 35.54], [5.14, 5.36, 34.63], [0.71, 2.03, 34.63], [-0.4, 2.59, 33.71], [4.03, 5.91, 33.71], [-4.28, 5.91, 32.79], [-0.95, 1.48, 32.78], [3.47, 7.6, 31.88], [0.16, 0.91, 31.87], [5.13, 5.34, 30.9], [0.71, 2.04, 30.93], [-0.41, 2.57, 30.07], [4.04, 5.95, 30.07], [-1.09, 1.55, 29.34]], "relaxed_positions_A": [[3.51, 4.84, 7.13], [0.74, 3.47, 7.13], [-0.03, 5.44, 7.81], [2.74, 2.87, 7.81], [-3.44, 6.22, 8.32], [-0.67, 7.64, 8.32], [-0.67, 10.41, 9.88], [2.1, 3.44, 9.88], [-2.77, 5.59, 10.58], [-0.01, 2.73, 10.58], [-4.86, 6.21, 11.17], [-2.09, 7.65, 11.17], [3.44, 4.89, 12.62], [0.67, 3.43, 12.62], [0.0, 5.52, 13.23], [2.77, 2.8, 13.23], [-3.42, 6.21, 13.95], [-0.65, 7.65, 13.95], [-0.65, 10.42, 15.4], [2.12, 3.44, 15.4], [-2.77, 5.57, 16.11], [0.0, 2.74, 16.11], [-4.87, 6.2, 16.73], [-2.1, 7.66, 16.73], [3.44, 4.89, 18.17], [0.67, 3.43, 18.17], [0.0, 5.52, 18.78], [2.77, 2.8, 18.78], [-3.42, 6.21, 19.5], [-0.65, 7.65, 19.5], [-0.65, 10.42, 20.95], [2.12, 3.44, 20.95], [-2.77, 5.57, 21.66], [0.0, 2.74, 21.66], [-4.87, 6.2, 22.28], [-2.1, 7.66, 22.28], [3.45, 4.88, 23.71], [0.68, 3.43, 23.7], [-0.02, 5.51, 24.33], [2.77, 2.79, 24.32], [-3.42, 6.2, 25.08], [-0.66, 7.66, 25.06], [-0.61, 10.42, 26.55], [2.12, 3.45, 26.49], [-2.72, 5.56, 27.32], [0.02, 2.72, 27.03], [0.67, 0.75, 27.82], [-2.04, 7.62, 27.76], [-2.03, 4.84, 7.13], [0.74, 9.02, 7.13], [-0.03, 10.98, 7.81], [-2.8, 2.87, 7.81], [2.1, 6.22, 8.32], [-0.67, 2.1, 8.32], [-0.67, 4.87, 9.88], [-3.44, 3.44, 9.88], [2.76, 5.59, 10.58], [-0.01, 8.27, 10.58], [0.68, 6.21, 11.17], [-2.09, 2.11, 11.17], [-2.1, 4.89, 12.62], [0.67, 8.97, 12.62], [0.0, 11.06, 13.23], [-2.77, 2.8, 13.23], [2.12, 6.21, 13.95], [-0.65, 2.11, 13.95], [-0.65, 4.88, 15.4], [-3.42, 3.44, 15.4], [2.77, 5.57, 16.11], [0.0, 8.29, 16.11], [0.67, 6.2, 16.73], [-2.1, 2.12, 16.73], [-2.1, 4.89, 18.17], [0.67, 8.97, 18.17], [0.0, 11.06, 18.78], [-2.77, 2.8, 18.78], [2.12, 6.21, 19.5], [-0.65, 2.11, 19.5], [-0.65, 4.88, 20.95], [-3.42, 3.44, 20.95], [2.77, 5.57, 21.66], [0.0, 8.29, 21.66], [0.67, 6.2, 22.28], [-2.1, 2.12, 22.28], [-2.11, 4.9, 23.74], [0.67, 8.97, 23.74], [0.01, 11.06, 24.33], [-2.77, 2.82, 24.38], [2.1, 6.22, 24.97], [-0.65, 2.1, 24.97], [-0.68, 4.85, 26.56], [-3.44, 3.51, 26.71], [2.79, 5.59, 27.04], [0.02, 8.35, 27.29], [0.78, 6.31, 27.64], [-1.91, 1.95, 27.68], [3.58, 4.75, 43.32], [0.27, 6.4, 42.91], [2.46, 5.31, 42.91], [0.81, 7.52, 41.99], [3.03, 6.41, 41.99], [1.92, 6.96, 41.07], [0.82, 4.76, 41.07], [3.58, 4.75, 40.15], [1.37, 5.86, 40.15], [0.26, 6.41, 39.25], [2.48, 5.3, 39.25], [0.81, 7.52, 38.33], [3.03, 6.41, 38.33], [1.92, 6.97, 37.42], [0.81, 4.75, 37.42], [3.58, 4.75, 36.5], [1.37, 5.86, 36.5], [0.26, 6.41, 35.59], [2.48, 5.3, 35.59], [1.92, 4.19, 34.67], [3.03, 6.41, 34.67], [1.92, 6.97, 33.76], [0.81, 4.75, 33.76], [3.58, 4.75, 32.85], [1.37, 5.85, 32.85], [0.26, 6.41, 31.95], [2.49, 5.31, 31.94], [1.93, 4.2, 31.01], [3.03, 6.42, 30.98], [1.91, 6.92, 30.12], [0.83, 4.75, 30.12], [1.24, 5.9, 29.4], [2.48, 8.07, 43.32], [-0.84, 9.73, 42.91], [1.35, 8.63, 42.91], [5.24, 5.3, 41.99], [-3.62, 4.19, 41.99], [0.81, 10.28, 41.07], [-0.29, 8.08, 41.07], [2.48, 8.08, 40.15], [0.26, 9.18, 40.15], [-0.85, 9.74, 39.25], [1.37, 8.63, 39.25], [5.24, 5.3, 38.33], [-3.62, 4.19, 38.33], [0.81, 10.29, 37.42], [-0.29, 8.07, 37.42], [2.48, 8.07, 36.5], [0.26, 9.18, 36.5], [-0.85, 9.74, 35.59], [1.37, 8.63, 35.59], [0.81, 7.52, 34.67], [-3.62, 4.19, 34.67], [0.81, 10.29, 33.76], [-0.29, 8.07, 33.76], [2.49, 8.07, 32.84], [0.27, 9.19, 32.84], [-0.85, 9.74, 31.95], [1.39, 8.62, 31.94], [0.83, 7.5, 31.03], [-3.62, 4.17, 30.95], [0.73, 10.11, 30.07], [-0.28, 8.08, 30.19], [0.25, 9.01, 29.2], [0.26, 3.64, 43.32], [-3.05, 5.29, 42.91], [-0.86, 4.2, 42.91], [-2.51, 6.41, 41.99], [-0.29, 5.3, 41.99], [-1.41, 5.85, 41.07], [-2.51, 3.65, 41.07], [0.26, 3.64, 40.15], [-1.96, 4.75, 40.15], [-3.06, 5.3, 39.25], [-0.85, 4.19, 39.25], [-2.51, 6.41, 38.33], [-0.29, 5.3, 38.33], [-1.4, 5.86, 37.42], [-2.51, 3.64, 37.42], [0.26, 3.64, 36.5], [-1.96, 4.75, 36.5], [-3.06, 5.3, 35.59], [-0.85, 4.19, 35.59], [-1.4, 3.08, 34.67], [-0.29, 5.3, 34.67], [-1.4, 5.86, 33.76], [-2.51, 3.64, 33.76], [0.26, 3.64, 32.85], [-1.96, 4.74, 32.83], [-3.09, 5.3, 31.92], [-0.84, 4.19, 31.94], [-1.39, 3.12, 30.96], [-0.3, 5.29, 31.01], [-1.41, 5.83, 30.14], [-2.44, 3.79, 30.06], [-2.12, 4.94, 29.2], [-0.85, 6.96, 43.32], [1.38, 3.08, 42.91], [-1.97, 7.53, 42.91], [1.92, 4.19, 41.99], [-1.4, 8.63, 41.99], [3.03, 3.63, 41.07], [-3.61, 6.97, 41.07], [-0.85, 6.97, 40.15], [2.48, 2.53, 40.15], [1.37, 3.08, 39.25], [-1.96, 7.52, 39.25], [1.92, 4.19, 38.33], [-1.4, 8.63, 38.33], [3.03, 3.64, 37.42], [-3.62, 6.97, 37.42], [-0.85, 6.97, 36.5], [2.48, 2.53, 36.5], [1.37, 3.08, 35.59], [-1.96, 7.52, 35.59], [-2.51, 6.41, 34.67], [-1.4, 8.63, 34.67], [3.03, 3.64, 33.76], [-3.62, 6.97, 33.76], [-0.84, 6.96, 32.86], [2.47, 2.53, 32.85], [1.36, 3.09, 31.94], [-1.95, 7.52, 31.96], [-2.51, 6.42, 31.02], [-1.4, 8.64, 31.04], [3.03, 3.65, 30.13], [-3.57, 7.04, 30.12], [-2.86, 8.04, 29.42], [-4.17, 5.86, 43.32], [3.59, 7.51, 42.91], [0.25, 0.87, 42.91], [-1.4, 3.09, 41.99], [0.81, 1.98, 41.99], [-0.3, 2.52, 41.07], [4.14, 5.86, 41.07], [-4.17, 5.86, 40.15], [-0.85, 1.42, 40.15], [3.58, 7.52, 39.25], [0.26, 0.87, 39.25], [-1.4, 3.08, 38.33], [0.81, 1.98, 38.33], [-0.29, 2.53, 37.42], [4.14, 5.86, 37.42], [-4.17, 5.86, 36.5], [-0.85, 1.42, 36.5], [3.58, 7.52, 35.59], [0.26, 0.87, 35.59], [5.24, 5.3, 34.67], [0.81, 1.98, 34.67], [-0.29, 2.53, 33.76], [4.14, 5.86, 33.76], [-4.17, 5.85, 32.84], [-0.84, 1.42, 32.82], [3.58, 7.54, 31.92], [0.28, 0.85, 31.92], [5.25, 5.27, 30.96], [0.84, 1.98, 30.99], [-0.31, 2.45, 30.11], [4.18, 5.92, 30.11], [-0.8, 1.4, 29.23]], "largest_force_eV_per_A": 0.197}, "notes_on_the_results": {"warnings": ["BN's bare levels, and so the dipole, are those of its partly filled plane, and may be far from a real surface's. So may the line-up, where the crystals hardly bond."]}, "run_times": ["structure search with the learned potential PET-MAD and D3 (256 atoms): 1,343 s on 16 vCPUs (AMD EPYC).", "r²SCAN+rVV10 potentials and edges of a bulk crystal in our DFT code, 2 runs (2 to 12 atoms): 5 to 11 s each on 16 vCPUs (AMD EPYC, Intel Xeon).", "HSE06 band edges of a bulk crystal in our DFT code, 2 runs (2 to 12 atoms): 6 to 16 s each on 16 vCPUs (AMD EPYC).", "r²SCAN+rVV10 relaxation of a slab in our DFT code, 5 runs (96 to 256 atoms): 130 to 1,518 s each on 16 vCPUs (Intel Xeon).", "r²SCAN+rVV10 single point of a slab in our DFT code, 5 runs (96 to 256 atoms): 75 to 584 s each on 16 vCPUs (Intel Xeon)."]}